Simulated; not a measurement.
{"material": "amorphous Si₇₇Al₂₃ oxynitride with 8% N", "family": "silicate, aluminate and oxynitride glasses", "design": {"Al": 23, "Mg": 0, "Sr": 0, "La": 0, "Y": 0, "Sc": 0, "Ta": 0, "Ti": 0, "nitrogen": 8}, "nominal_atomic_percent": {"Si": 27.38, "Al": 8.18, "O": 59.29, "N": 5.16}, "method": "One small cell of this glass, which a learned potential quenched from the melt. r²SCAN in the DFT code relaxed the atoms without spin, in a cell whose volume the potential had set, and HSE06 was run on the result. A gap lies between a cell's highest filled and lowest empty levels at Γ, so tail and defect states count. The formation energy is from the elements' crystals and O₂ and N₂ molecules, with no correction. The quench is many orders of magnitude faster than any real melt's, and the glass has no hydrogen or pores, so a deposited film may be denser or lighter. This composition may crystallise, unmix or lose nitrogen when it is really melted.", "check_against_measurements": "None of these values has been checked against measurements.", "atoms_in_the_cell": {"Al": 8, "N": 4, "O": 48, "Si": 21}, "shows_crystalline_order": false, "formation_energy_ev_per_atom": -2.758, "r2scan_gap_ev": 4.69, "hse06_gap_ev": 5.695, "relaxation": {"converged": true, "steps": 5, "energy_change_ev": -0.072, "largest_force_left_ev_per_angstrom": 0.045}, "structure_from_the_learned_potential": {"cubic_cell_side_angstrom": 10.424, "positions_angstrom": {"Al": [[5.023, 2.247, 4.755], [3.183, 5.949, 6.261], [5.81, 8.22, 3.041], [9.547, 6.202, 8.73], [4.808, 7.653, 7.767], [7.268, 7.173, 9.953], [2.396, 2.144, 0.146], [4.054, 3.329, 8.062]], "N": [[5.735, 4.17, 8.278], [0.962, 5.801, 8.961], [5.07, 9.35, 7.136], [7.957, 1.346, 3.797]], "O": [[9.619, 10.387, 5.889], [5.085, 3.648, 5.804], [7.91, 5.446, 9.61], [5.671, 0.901, 5.848], [6.661, 6.764, 3.581], [10.337, 9.305, 0.725], [0.474, 7.825, 5.479], [4.92, 6.2, 6.654], [5.883, 7.331, 9.032], [7.483, 4.143, 3.7], [4.051, 1.621, 7.782], [7.287, 9.457, 5.284], [1.066, 2.979, 0.865], [6.051, 3.959, 0.636], [8.988, 7.782, 9.311], [0.349, 3.52, 7.671], [9.076, 6.186, 4.415], [7.691, 8.349, 0.789], [2.45, 8.815, 1.225], [3.265, 6.89, 10.077], [1.366, 2.414, 5.575], [9.663, 3.249, 2.745], [3.514, 1.57, 4.411], [3.132, 5.813, 4.584], [4.276, 4.348, 2.653], [7.059, 1.279, 0.978], [1.901, 0.541, 10.221], [7.155, 5.312, 5.91], [9.308, 6.368, 7.058], [6.388, 9.88, 2.713], [5.675, 2.219, 2.911], [6.298, 0.804, 8.746], [9.573, 9.417, 3.75], [2.599, 6.338, 2.085], [4.841, 7.711, 1.694], [2.596, 3.33, 9.232], [9.278, 3.146, 5.399], [1.616, 10.187, 4.903], [1.677, 4.165, 3.159], [1.419, 8.556, 9.218], [8.572, 0.051, 9.693], [2.84, 4.518, 7.275], [3.965, 2.326, 0.885], [0.686, 5.11, 5.683], [7.817, 2.771, 9.476], [1.219, 1.58, 3.09], [4.889, 8.758, 4.471], [2.943, 7.222, 7.557]], "Si": [[5.849, 4.819, 6.681], [1.571, 4.318, 8.389], [0.803, 3.017, 2.425], [1.958, 1.32, 4.515], [7.527, 5.672, 4.344], [8.503, 10.331, 4.645], [0.224, 9.375, 5.027], [2.935, 5.184, 3.141], [1.438, 9.49, 0.154], [5.223, 0.565, 7.555], [2.082, 7.11, 8.978], [6.844, 4.094, 9.595], [8.596, 2.968, 3.917], [5.685, 9.58, 5.557], [7.452, 1.214, 9.82], [4.979, 3.256, 1.684], [10.068, 6.412, 5.663], [0.3, 3.528, 6.028], [6.798, 0.96, 2.528], [8.929, 9.048, 10.412], [3.356, 7.462, 1.202]]}}, "structure_relaxed_by_dft": {"cubic_cell_side_angstrom": 10.424, "positions_angstrom": {"Al": [[4.995, 2.237, 4.762], [3.204, 5.962, 6.244], [5.79, 8.22, 3.056], [9.561, 6.207, 8.729], [4.83, 7.642, 7.792], [7.278, 7.178, 9.968], [2.383, 2.141, 0.141], [4.054, 3.311, 8.036]], "N": [[5.748, 4.155, 8.279], [0.979, 5.811, 8.946], [5.105, 9.342, 7.155], [7.98, 1.351, 3.784]], "O": [[9.617, 10.422, 5.875], [5.072, 3.637, 5.82], [7.914, 5.44, 9.618], [5.662, 0.894, 5.844], [6.651, 6.76, 3.589], [10.326, 9.314, 0.728], [0.451, 7.844, 5.513], [4.94, 6.196, 6.648], [5.888, 7.312, 9.061], [7.496, 4.151, 3.695], [4.039, 1.604, 7.768], [7.291, 9.447, 5.277], [1.066, 2.994, 0.859], [6.049, 3.957, 0.629], [8.983, 7.769, 9.328], [0.355, 3.529, 7.662], [9.071, 6.202, 4.418], [7.683, 8.36, 0.802], [2.435, 8.809, 1.228], [3.283, 6.925, 10.068], [1.359, 2.419, 5.557], [9.68, 3.273, 2.746], [3.49, 1.566, 4.401], [3.167, 5.811, 4.568], [4.293, 4.354, 2.639], [7.03, 1.271, 0.976], [1.892, 0.536, 10.219], [7.163, 5.301, 5.909], [9.304, 6.351, 7.061], [6.377, 9.895, 2.766], [5.659, 2.212, 2.915], [6.284, 0.836, 8.75], [9.553, 9.395, 3.759], [2.595, 6.319, 2.062], [4.831, 7.715, 1.702], [2.599, 3.323, 9.211], [9.286, 3.168, 5.395], [1.605, 10.18, 4.892], [1.705, 4.136, 3.164], [1.408, 8.553, 9.226], [8.553, 0.043, 9.698], [2.849, 4.53, 7.258], [3.954, 2.338, 0.874], [0.687, 5.123, 5.665], [7.833, 2.767, 9.49], [1.201, 1.568, 3.075], [4.884, 8.73, 4.505], [2.96, 7.232, 7.554]], "Si": [[5.862, 4.805, 6.678], [1.582, 4.326, 8.373], [0.813, 3.011, 2.416], [1.934, 1.31, 4.497], [7.53, 5.68, 4.343], [8.5, 10.327, 4.644], [0.204, 9.387, 5.029], [2.945, 5.169, 3.129], [1.426, 9.492, 0.161], [5.228, 0.563, 7.553], [2.095, 7.122, 8.979], [6.857, 4.086, 9.6], [8.614, 2.981, 3.913], [5.69, 9.572, 5.568], [7.444, 1.213, 9.823], [4.975, 3.254, 1.672], [10.064, 6.416, 5.666], [0.309, 3.54, 6.017], [6.791, 0.966, 2.543], [8.921, 9.047, 0.002], [3.351, 7.466, 1.206]]}}, "run_times": ["a learned potential's quench at 7 K/ps in LAMMPS, 4 melts to a run, 4 runs (397 to 402 atoms): 2,805 to 4,195 s each on 4 vCPUs (AMD EPYC, Intel Xeon).", "a learned potential's quench of 6 small cells in LAMMPS (79 atoms): 268 s on 4 vCPUs (AMD EPYC).", "r²SCAN relaxation, 6 runs (79 to 81 atoms): 24 to 78 s each on 16 vCPUs (Intel Xeon).", "r²SCAN single point, 6 runs (79 to 81 atoms): 7 to 20 s each on 16 vCPUs (Intel Xeon).", "HSE06 single point, 6 runs (79 to 81 atoms): 25 to 47 s each on 16 vCPUs (Intel Xeon)."]}